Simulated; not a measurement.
{"series": "Reactions at a model of a carbosilane ring of two Si (a low-k SiOCH, as cyclo[CH2SiH2CH2SiH2]), at its Si–C: exchange", "what_changes": "the molecule", "about": "These values are gathered from the members' own records, and the series may have further members that aren't given here. A pair of members is compared in the methods that have both. The methods disagree on it if two put it in opposite orders, each by more than any stated margin, and it's otherwise too close to tell if one is within that margin. Signs are counted likewise. A percentage is null where the mean size is within the margin. Agreement between methods doesn't show that they're right.", "quantities": [{"quantity": "the reaction's enthalpy at 298 K, in kJ/mol", "methods_and_checks": ["Single points in def2-TZVPD in PySCF, on ωB97X-D3(BJ) structures (or in a few cases ωB97X-V's) that the learned potential OrbMol-v2 proposed, with harmonic thermal terms. Each is one reaction of free molecules in the gas, which was listed by rule, and the pair may react faster in another way. Against measurements on small molecules, ωB97M-V missed three of our five marks. Its reaction enthalpies are off by 7 kJ/mol on average (8%) in 27 cases with no transition metal, which passed, and by 20 (24%) in 14 with one, which missed. Its 16 rates of abstraction are off threefold on average, which passed. Its 12 other rates are off twentyfold, and their changes between like cases by 106%, which missed. The worst are its only two of transition metals: Ti(NMe2)4 with NH3 is ten million times too slow, for no known reason, and Fe(CO)4 with H2, which changes spin, 20,000 times too fast. Its 20 activation energies are off by 7 kJ/mol (42%), which missed. In that order CCSD(T), which lacks that Ti case, is off by 6%, 16%, elevenfold, eightfold and 21%. Four more cases have no calculated rate. Nearly all the rates are of silanes and germanes, and none is of Mo, W, Ru, Rh or Ir, nor of an exchange between centres, a silylation, an addition to an oxo or a transfer of O. The second reactant is a small molecule that stands for one site of a surface, and its other groups only cap the bonds that would go on into the solid. It's free in the gas, so it lacks the solid's stiffness, crowding and neighbouring sites, and a cap that bends round and binds can set a value or a trend. Each molecule is taken as a monomer, though some dimerise, as many of Al's do. No site's model was checked against a measurement on a surface. So a small difference between two sites may be chance."], "members": [{"member": "Al(CH3)3 + cyclo[CH2SiH2CH2SiH2] → Al(CH2SiH2CH2SiH2CH3)(CH3)2", "note": "In the product the new group has bent back and binds the metal again (Al–H 1.98 Å, order 0.19), which lowers its enthalpy and entropy. A surface may not allow that, unless it's by a neighbouring group of the site itself.", "ωB97M-V": -116.3, "PW6B95-D3(BJ)": -115.3, "PBE0-D3(BJ)": -120.4, "r²SCAN-D4": -119.1}, {"member": "Al(CH3CH(CH3)O)(CH3)2 + cyclo[CH2SiH2CH2SiH2] → Al(CH2SiH2CH2SiH2CH3)(CH3CH(CH3)O)(CH3)", "note": "In the product the new group has bent back and binds the metal again (Al–H 2.02 Å, order 0.18), which lowers its enthalpy and entropy. A surface may not allow that, unless it's by a neighbouring group of the site itself.", "ωB97M-V": -116.4, "PW6B95-D3(BJ)": -113.9, "PBE0-D3(BJ)": -120.0, "r²SCAN-D4": -118.9}, {"member": "Al(CH3CH(CH3)O)(CH3)2 + cyclo[CH2SiH2CH2SiH2] → Al(CH2SiH2CH2SiH2OCH(CH3)2)(CH3)2", "note": "In the product the new group has bent back and binds the metal again (Al–O 1.98 Å, order 0.40), which lowers its enthalpy and entropy. A surface may not allow that, unless it's by a neighbouring group of the site itself. Its own record has other doubts.", "ωB97M-V": -129.3, "PW6B95-D3(BJ)": -124.6, "PBE0-D3(BJ)": -125.7, "r²SCAN-D4": -124.2}, {"member": "C6H5NH2 + cyclo[CH2SiH2CH2SiH2] → C6H5NHSiH2CH2SiH2CH3", "ωB97M-V": -142.1, "PW6B95-D3(BJ)": -135.2, "PBE0-D3(BJ)": -138.4, "r²SCAN-D4": -141.2}, {"member": "CH3C(O)OH + cyclo[CH2SiH2CH2SiH2] → CH3SiH2CH2SiH2OC(CH3)O", "ωB97M-V": -175.3, "PW6B95-D3(BJ)": -168.5, "PBE0-D3(BJ)": -165.6, "r²SCAN-D4": -174.7}, {"member": "CH3CH2OH + cyclo[CH2SiH2CH2SiH2] → CH3CH2OSiH2CH2SiH2CH3", "ωB97M-V": -180.6, "PW6B95-D3(BJ)": -173.2, "PBE0-D3(BJ)": -172.8, "r²SCAN-D4": -182.3}, {"member": "CH3CH2SH + cyclo[CH2SiH2CH2SiH2] → CH3CH2SSiH2CH2SiH2CH3", "ωB97M-V": -136.2, "PW6B95-D3(BJ)": -135.1, "PBE0-D3(BJ)": -139.8, "r²SCAN-D4": -139.2}, {"member": "H2O + cyclo[CH2SiH2CH2SiH2] → CH3SiH2CH2SiH2OH", "ωB97M-V": -173.0, "PW6B95-D3(BJ)": -166.4, "PBE0-D3(BJ)": -165.6, "r²SCAN-D4": -175.4}, {"member": "HCl + cyclo[CH2SiH2CH2SiH2] → CH3SiH2CH2SiH2Cl", "ωB97M-V": -175.8, "PW6B95-D3(BJ)": -172.0, "PBE0-D3(BJ)": -174.3, "r²SCAN-D4": -178.0}, {"member": "HF + cyclo[CH2SiH2CH2SiH2] → CH3SiH2CH2SiH2F", "ωB97M-V": -215.9, "PW6B95-D3(BJ)": -210.1, "PBE0-D3(BJ)": -206.8, "r²SCAN-D4": -220.1}, {"member": "HN(CH3)2 + cyclo[CH2SiH2CH2SiH2] → CH3N(CH3)SiH2CH2SiH2CH3", "ωB97M-V": -136.3, "PW6B95-D3(BJ)": -129.6, "PBE0-D3(BJ)": -131.2, "r²SCAN-D4": -134.9}, {"member": "Hf(CH3)2Cp2 + cyclo[CH2SiH2CH2SiH2] → Hf(CH2SiH2CH2SiH2(cyclo[CHCHCHCHCH]))(CH3)2Cp (Cp is cyclopentadienyl, C5H5)", "note": "Its own record has doubts.", "ωB97M-V": 73.9, "PW6B95-D3(BJ)": 84.0, "PBE0-D3(BJ)": 69.3, "r²SCAN-D4": 70.9}, {"member": "Hf(CH3)2Cp2 + cyclo[CH2SiH2CH2SiH2] → Hf(CH2SiH2CH2SiH2CH3)(CH3)Cp2 (Cp is cyclopentadienyl, C5H5)", "ωB97M-V": -109.3, "PW6B95-D3(BJ)": -106.2, "PBE0-D3(BJ)": -108.9, "r²SCAN-D4": -105.1}, {"member": "Hf(CH3O)(MeCp)2(CH3) + cyclo[CH2SiH2CH2SiH2] → Hf(CH2SiH2CH2SiH2(cyclo[CHCHCHCHC(CH3)]))(CH3O)(MeCp)(CH3) (MeCp is methylcyclopentadienyl, C6H7)", "ωB97M-V": 38.5, "PW6B95-D3(BJ)": 53.2, "PBE0-D3(BJ)": 31.6, "r²SCAN-D4": 35.4}, {"member": "Hf(CH3O)(MeCp)2(CH3) + cyclo[CH2SiH2CH2SiH2] → Hf(CH2SiH2CH2SiH2CH3)(CH3O)(MeCp)2 (MeCp is methylcyclopentadienyl, C6H7)", "ωB97M-V": -111.2, "PW6B95-D3(BJ)": -108.1, "PBE0-D3(BJ)": -109.7, "r²SCAN-D4": -106.3}, {"member": "Hf(CH3O)(MeCp)2(CH3) + cyclo[CH2SiH2CH2SiH2] → Hf(CH2SiH2CH2SiH2OCH3)(MeCp)2(CH3) (MeCp is methylcyclopentadienyl, C6H7)", "note": "Its own record has doubts.", "ωB97M-V": -49.7, "PW6B95-D3(BJ)": -42.8, "PBE0-D3(BJ)": -44.5, "r²SCAN-D4": -38.6}, {"member": "Hf(CH3O)3Cp + cyclo[CH2SiH2CH2SiH2] → Hf(CH2SiH2CH2SiH2(cyclo[CHCHCHCHCH]))(CH3O)3 (Cp is cyclopentadienyl, C5H5)", "ωB97M-V": 33.2, "PW6B95-D3(BJ)": 40.3, "PBE0-D3(BJ)": 31.5, "r²SCAN-D4": 34.4}, {"member": "Hf(CH3O)3Cp + cyclo[CH2SiH2CH2SiH2] → Hf(CH2SiH2CH2SiH2OCH3)(CH3O)2Cp (Cp is cyclopentadienyl, C5H5)", "note": "In the product the new group has bent back and binds the metal again (Hf–O 2.24 Å, order 0.38; Hf–O 2.08 Å, order 0.62), which lowers its enthalpy and entropy. A surface may not allow that, unless it's by a neighbouring group of the site itself. Its own record has other doubts.", "ωB97M-V": -67.9, "PW6B95-D3(BJ)": -63.5, "PBE0-D3(BJ)": -52.0, "r²SCAN-D4": -52.5}, {"member": "Hf(MeCp)2(CH3)2 + cyclo[CH2SiH2CH2SiH2] → Hf(CH2SiH2CH2SiH2(cyclo[CHCHCHCHC(CH3)]))(MeCp)(CH3)2 (MeCp is methylcyclopentadienyl, C6H7)", "note": "Its own record has doubts.", "ωB97M-V": 62.7, "PW6B95-D3(BJ)": 74.6, "PBE0-D3(BJ)": 56.1, "r²SCAN-D4": 58.0}, {"member": "Hf(MeCp)2(CH3)2 + cyclo[CH2SiH2CH2SiH2] → Hf(CH2SiH2CH2SiH2CH3)(MeCp)2(CH3) (MeCp is methylcyclopentadienyl, C6H7)", "ωB97M-V": -109.7, "PW6B95-D3(BJ)": -107.2, "PBE0-D3(BJ)": -109.6, "r²SCAN-D4": -105.8}, {"member": "Hf(N(CH3)2)3Cp + cyclo[CH2SiH2CH2SiH2] → Hf(CH2SiH2CH2SiH2(cyclo[CHCHCHCHCH]))(N(CH3)2)3 (Cp is cyclopentadienyl, C5H5)", "ωB97M-V": 45.3, "PW6B95-D3(BJ)": 54.4, "PBE0-D3(BJ)": 37.6, "r²SCAN-D4": 41.1}, {"member": "Hf(N(CH3)2)3Cp + cyclo[CH2SiH2CH2SiH2] → Hf(CH2SiH2CH2SiH2N(CH3)2)(N(CH3)2)2Cp (Cp is cyclopentadienyl, C5H5)", "ωB97M-V": -73.3, "PW6B95-D3(BJ)": -66.2, "PBE0-D3(BJ)": -69.5, "r²SCAN-D4": -63.1}, {"member": "Hf(N(CH3)2)4 + cyclo[CH2SiH2CH2SiH2] → Hf(CH2SiH2CH2SiH2N(CH3)2)(N(CH3)2)3", "note": "In the product the new group has bent back and binds the metal again (Hf–N 2.58 Å, order 0.20), which lowers its enthalpy and entropy. A surface may not allow that, unless it's by a neighbouring group of the site itself.", "ωB97M-V": -87.8, "PW6B95-D3(BJ)": -80.3, "PBE0-D3(BJ)": -76.0, "r²SCAN-D4": -75.1}, {"member": "HfCl4 + cyclo[CH2SiH2CH2SiH2] → Hf(CH2SiH2CH2SiH2Cl)Cl3", "note": "In the product the new group has bent back and binds the metal again (Hf–Cl 2.78 Å, order 0.32), which lowers its enthalpy and entropy. A surface may not allow that, unless it's by a neighbouring group of the site itself. Its own record has other doubts.", "ωB97M-V": -25.0, "PW6B95-D3(BJ)": -20.0, "PBE0-D3(BJ)": -20.9, "r²SCAN-D4": -15.8}, {"member": "HfCp2Cl2 + cyclo[CH2SiH2CH2SiH2] → Hf(CH2SiH2CH2SiH2(cyclo[CHCHCHCHCH]))CpCl2 (Cp is cyclopentadienyl, C5H5)", "ωB97M-V": 44.7, "PW6B95-D3(BJ)": 59.3, "PBE0-D3(BJ)": 39.8, "r²SCAN-D4": 38.6}, {"member": "HfCp2Cl2 + cyclo[CH2SiH2CH2SiH2] → Hf(CH2SiH2CH2SiH2Cl)Cp2Cl (Cp is cyclopentadienyl, C5H5)", "ωB97M-V": -16.6, "PW6B95-D3(BJ)": -11.3, "PBE0-D3(BJ)": -13.0, "r²SCAN-D4": -8.2}, {"member": "HfCpCl3 + cyclo[CH2SiH2CH2SiH2] → Hf(CH2SiH2CH2SiH2(cyclo[CHCHCHCHCH]))Cl3 (Cp is cyclopentadienyl, C5H5)", "note": "In the product the new group has bent back and binds the metal again (Hf–H 2.22 Å, order 0.18), which lowers its enthalpy and entropy. A surface may not allow that, unless it's by a neighbouring group of the site itself.", "ωB97M-V": 72.9, "PW6B95-D3(BJ)": 78.8, "PBE0-D3(BJ)": 66.8, "r²SCAN-D4": 67.8}, {"member": "HfCpCl3 + cyclo[CH2SiH2CH2SiH2] → Hf(CH2SiH2CH2SiH2Cl)CpCl2 (Cp is cyclopentadienyl, C5H5)", "ωB97M-V": -13.2, "PW6B95-D3(BJ)": -8.5, "PBE0-D3(BJ)": -10.2, "r²SCAN-D4": -5.6}, {"member": "HfI4 + cyclo[CH2SiH2CH2SiH2] → Hf(CH2SiH2CH2SiH2I)I3", "note": "In the product the new group has bent back and binds the metal again (Hf–I 3.05 Å, order 0.40), which lowers its enthalpy and entropy. A surface may not allow that, unless it's by a neighbouring group of the site itself. Its own record has other doubts.", "ωB97M-V": -20.1, "PW6B95-D3(BJ)": -16.0, "PBE0-D3(BJ)": -20.3, "r²SCAN-D4": -3.7}, {"member": "Mo(N(CH3)2)4 + cyclo[CH2SiH2CH2SiH2] → Mo(CH2SiH2CH2SiH2N(CH3)2)(N(CH3)2)3", "ωB97M-V": -64.0, "PW6B95-D3(BJ)": -58.3, "PBE0-D3(BJ)": -61.8, "r²SCAN-D4": -56.4}, {"member": "MoCl5 + cyclo[CH2SiH2CH2SiH2] → Mo(CH2SiH2CH2SiH2Cl)Cl4", "ωB97M-V": -131.4, "PW6B95-D3(BJ)": -122.1, "PBE0-D3(BJ)": -124.4, "r²SCAN-D4": -113.0}, {"member": "MoF6 + cyclo[CH2SiH2CH2SiH2] → Mo(CH2SiH2CH2SiH2F)F5", "ωB97M-V": -112.0, "PW6B95-D3(BJ)": -113.1, "PBE0-D3(BJ)": -103.9, "r²SCAN-D4": -92.9}, {"member": "MoH2Cp2 + cyclo[CH2SiH2CH2SiH2] → MoH(CH2SiH2CH2SiH3)Cp2 (Cp is cyclopentadienyl, C5H5)", "ωB97M-V": -20.9, "PW6B95-D3(BJ)": -21.1, "PBE0-D3(BJ)": -18.4, "r²SCAN-D4": -18.5}, {"member": "MoO2Br2 + cyclo[CH2SiH2CH2SiH2] → MoO2(CH2SiH2CH2SiH2Br)Br", "note": "In the product the new group has bent back and binds the metal again (Mo–Br 3.45 Å, order 0.12), which lowers its enthalpy and entropy. A surface may not allow that, unless it's by a neighbouring group of the site itself.", "ωB97M-V": -74.0, "PW6B95-D3(BJ)": -66.9, "PBE0-D3(BJ)": -70.6, "r²SCAN-D4": -61.6}, {"member": "MoOCl4 + cyclo[CH2SiH2CH2SiH2] → MoO(CH2SiH2CH2SiH2Cl)Cl3", "ωB97M-V": -116.0, "PW6B95-D3(BJ)": -105.8, "PBE0-D3(BJ)": -105.9, "r²SCAN-D4": -92.5}, {"member": "MoOF4 + cyclo[CH2SiH2CH2SiH2] → MoO(CH2SiH2CH2SiH2F)F3", "note": "In the product the new group has bent back and binds the metal again (Mo–F 2.61 Å, order 0.13), which lowers its enthalpy and entropy. A surface may not allow that, unless it's by a neighbouring group of the site itself.", "ωB97M-V": -125.3, "PW6B95-D3(BJ)": -122.6, "PBE0-D3(BJ)": -113.3, "r²SCAN-D4": -111.1}, {"member": "NH3 + cyclo[CH2SiH2CH2SiH2] → CH3SiH2CH2SiH2NH2", "ωB97M-V": -130.4, "PW6B95-D3(BJ)": -123.5, "PBE0-D3(BJ)": -125.5, "r²SCAN-D4": -130.2}, {"member": "Ru(C2H5)Cp(CO)2 + cyclo[CH2SiH2CH2SiH2] → Ru(CH2SiH2CH2SiH2CH2CH3)Cp(CO)2 (Cp is cyclopentadienyl, C5H5)", "note": "Its own record has doubts.", "ωB97M-V": -88.9, "PW6B95-D3(BJ)": -83.5, "PBE0-D3(BJ)": -87.9, "r²SCAN-D4": -83.6}, {"member": "Si(CH3)2(N(CH3)2)2 + cyclo[CH2SiH2CH2SiH2] → Si(CH3)2(N(CH3)2)(CH2SiH2CH2SiH2N(CH3)2)", "ωB97M-V": -86.1, "PW6B95-D3(BJ)": -79.5, "PBE0-D3(BJ)": -85.3, "r²SCAN-D4": -82.7}, {"member": "Si(CH3)3(N(CH3)2) + cyclo[CH2SiH2CH2SiH2] → Si(CH3)3(CH2SiH2CH2SiH2N(CH3)2)", "ωB97M-V": -93.9, "PW6B95-D3(BJ)": -89.7, "PBE0-D3(BJ)": -94.0, "r²SCAN-D4": -91.4}, {"member": "Si(CH3)3(NHSi(CH3)3) + cyclo[CH2SiH2CH2SiH2] → Si(CH3)3(CH2SiH2CH2SiH2NHSi(CH3)3)", "ωB97M-V": -92.4, "PW6B95-D3(BJ)": -87.4, "PBE0-D3(BJ)": -93.8, "r²SCAN-D4": -90.0}, {"member": "Si(CH3)3(OCH3) + cyclo[CH2SiH2CH2SiH2] → Si(CH3)3(CH2SiH2CH2SiH2OCH3)", "ωB97M-V": -86.0, "PW6B95-D3(BJ)": -80.2, "PBE0-D3(BJ)": -86.2, "r²SCAN-D4": -83.6}, {"member": "Si(OCH3)3(CH2CH2CH3) + cyclo[CH2SiH2CH2SiH2] → Si(OCH3)2(CH2CH2CH3)(CH2SiH2CH2SiH2OCH3)", "ωB97M-V": -87.2, "PW6B95-D3(BJ)": -78.1, "PBE0-D3(BJ)": -87.1, "r²SCAN-D4": -84.9}, {"member": "SiCl(CH3)3 + cyclo[CH2SiH2CH2SiH2] → Si(CH3)3(CH2SiH2CH2SiH2Cl)", "ωB97M-V": -77.6, "PW6B95-D3(BJ)": -72.0, "PBE0-D3(BJ)": -78.0, "r²SCAN-D4": -74.6}, {"member": "SiCl3(CH2CH2CH3) + cyclo[CH2SiH2CH2SiH2] → SiCl2(CH2CH2CH3)(CH2SiH2CH2SiH2Cl)", "ωB97M-V": -105.5, "PW6B95-D3(BJ)": -100.1, "PBE0-D3(BJ)": -105.7, "r²SCAN-D4": -101.3}, {"member": "Ti(N(CH3)2)4 + cyclo[CH2SiH2CH2SiH2] → Ti(CH2SiH2CH2SiH2N(CH3)2)(N(CH3)2)3", "ωB97M-V": -67.8, "PW6B95-D3(BJ)": -62.7, "PBE0-D3(BJ)": -61.2, "r²SCAN-D4": -57.5}, {"member": "TiCl4 + cyclo[CH2SiH2CH2SiH2] → Ti(CH2SiH2CH2SiH2Cl)Cl3", "ωB97M-V": -51.3, "PW6B95-D3(BJ)": -42.5, "PBE0-D3(BJ)": -44.1, "r²SCAN-D4": -33.6}, {"member": "WCl5 + cyclo[CH2SiH2CH2SiH2] → W(CH2SiH2CH2SiH2Cl)Cl4", "note": "Its own record has doubts.", "ωB97M-V": -116.5, "PW6B95-D3(BJ)": -110.3, "PBE0-D3(BJ)": -113.2, "r²SCAN-D4": -105.3}, {"member": "WF6 + cyclo[CH2SiH2CH2SiH2] → W(CH2SiH2CH2SiH2F)F5", "ωB97M-V": -67.7, "PW6B95-D3(BJ)": -68.1, "PBE0-D3(BJ)": -63.5, "r²SCAN-D4": -59.4}, {"member": "Zr(N(CH3)2)4 + cyclo[CH2SiH2CH2SiH2] → Zr(CH2SiH2CH2SiH2N(CH3)2)(N(CH3)2)3", "note": "In the product the new group has bent back and binds the metal again (Zr–N 2.60 Å, order 0.18), which lowers its enthalpy and entropy. A surface may not allow that, unless it's by a neighbouring group of the site itself.", "ωB97M-V": -88.0, "PW6B95-D3(BJ)": -81.4, "PBE0-D3(BJ)": -77.2, "r²SCAN-D4": -73.7}], "agreement": {"margin": 4.0, "all methods": {"on_each_member's_sign": {"agree": 49, "disagree": 0, "too_close_to_tell": 1}, "on_each_pair's_order": {"agree": 1129, "disagree": 14, "too_close_to_tell": 82}}, "PW6B95-D3(BJ) against ωB97M-V": {"on_each_member's_sign": {"agree": 50, "disagree": 0}, "on_each_pair's_order": {"agree": 1151, "disagree": 0, "too_close_to_tell": 74}, "mean_difference": 5.89, "mean_absolute_difference_as_percent_of_the_mean_size": 6.4, "mean_absolute_difference_in_changes_between_members_as_percent_of_their_mean_size": 4.7}, "PBE0-D3(BJ) against ωB97M-V": {"on_each_member's_sign": {"agree": 50, "disagree": 0}, "on_each_pair's_order": {"agree": 1150, "disagree": 2, "too_close_to_tell": 73}, "mean_difference": 2.58, "mean_absolute_difference_as_percent_of_the_mean_size": 5.0, "mean_absolute_difference_in_changes_between_members_as_percent_of_their_mean_size": 8.0}, "r²SCAN-D4 against ωB97M-V": {"on_each_member's_sign": {"agree": 49, "disagree": 0, "too_close_to_tell": 1}, "on_each_pair's_order": {"agree": 1145, "disagree": 9, "too_close_to_tell": 71}, "mean_difference": 5.07, "mean_absolute_difference_as_percent_of_the_mean_size": 7.4, "mean_absolute_difference_in_changes_between_members_as_percent_of_their_mean_size": 11.0}}}, {"quantity": "the enthalpy of the fastest path's highest saddle over the free reactants at 298 K, in kJ/mol", "methods_and_checks": ["Single points in def2-TZVPD in PySCF, on ωB97X-D3(BJ) structures (or in a few cases ωB97X-V's) that the learned potential OrbMol-v2 proposed, with harmonic thermal terms. Each is one reaction of free molecules in the gas, which was listed by rule, and the pair may react faster in another way. Against measurements on small molecules, ωB97M-V missed three of our five marks. Its reaction enthalpies are off by 7 kJ/mol on average (8%) in 27 cases with no transition metal, which passed, and by 20 (24%) in 14 with one, which missed. Its 16 rates of abstraction are off threefold on average, which passed. Its 12 other rates are off twentyfold, and their changes between like cases by 106%, which missed. The worst are its only two of transition metals: Ti(NMe2)4 with NH3 is ten million times too slow, for no known reason, and Fe(CO)4 with H2, which changes spin, 20,000 times too fast. Its 20 activation energies are off by 7 kJ/mol (42%), which missed. In that order CCSD(T), which lacks that Ti case, is off by 6%, 16%, elevenfold, eightfold and 21%. Four more cases have no calculated rate. Nearly all the rates are of silanes and germanes, and none is of Mo, W, Ru, Rh or Ir, nor of an exchange between centres, a silylation, an addition to an oxo or a transfer of O. The second reactant is a small molecule that stands for one site of a surface, and its other groups only cap the bonds that would go on into the solid. It's free in the gas, so it lacks the solid's stiffness, crowding and neighbouring sites, and a cap that bends round and binds can set a value or a trend. Each molecule is taken as a monomer, though some dimerise, as many of Al's do. No site's model was checked against a measurement on a surface. So a small difference between two sites may be chance."], "members": [{"member": "Al(CH3)3 + cyclo[CH2SiH2CH2SiH2] → Al(CH2SiH2CH2SiH2CH3)(CH3)2", "ωB97M-V": 88.3, "PW6B95-D3(BJ)": 78.5, "PBE0-D3(BJ)": 75.5, "r²SCAN-D4": 77.9}, {"member": "Al(CH3CH(CH3)O)(CH3)2 + cyclo[CH2SiH2CH2SiH2] → Al(CH2SiH2CH2SiH2CH3)(CH3CH(CH3)O)(CH3)", "ωB97M-V": 90.3, "PW6B95-D3(BJ)": 80.6, "PBE0-D3(BJ)": 78.6, "r²SCAN-D4": 79.8}, {"member": "Al(CH3CH(CH3)O)(CH3)2 + cyclo[CH2SiH2CH2SiH2] → Al(CH2SiH2CH2SiH2OCH(CH3)2)(CH3)2", "note": "Its own record has doubts.", "ωB97M-V": -9.6, "PW6B95-D3(BJ)": -13.5, "PBE0-D3(BJ)": -14.2, "r²SCAN-D4": -11.1}, {"member": "C6H5NH2 + cyclo[CH2SiH2CH2SiH2] → C6H5NHSiH2CH2SiH2CH3", "ωB97M-V": 135.4, "PW6B95-D3(BJ)": 139.6, "PBE0-D3(BJ)": 131.2, "r²SCAN-D4": 134.6}, {"member": "CH3C(O)OH + cyclo[CH2SiH2CH2SiH2] → CH3SiH2CH2SiH2OC(CH3)O", "ωB97M-V": 96.3, "PW6B95-D3(BJ)": 95.3, "PBE0-D3(BJ)": 87.0, "r²SCAN-D4": 78.8}, {"member": "CH3CH2OH + cyclo[CH2SiH2CH2SiH2] → CH3CH2OSiH2CH2SiH2CH3", "ωB97M-V": 105.4, "PW6B95-D3(BJ)": 107.2, "PBE0-D3(BJ)": 100.3, "r²SCAN-D4": 95.4}, {"member": "CH3CH2SH + cyclo[CH2SiH2CH2SiH2] → CH3CH2SSiH2CH2SiH2CH3", "ωB97M-V": 168.2, "PW6B95-D3(BJ)": 158.6, "PBE0-D3(BJ)": 144.5, "r²SCAN-D4": 143.0}, {"member": "H2O + cyclo[CH2SiH2CH2SiH2] → CH3SiH2CH2SiH2OH", "ωB97M-V": 125.8, "PW6B95-D3(BJ)": 126.7, "PBE0-D3(BJ)": 120.0, "r²SCAN-D4": 115.5}, {"member": "HCl + cyclo[CH2SiH2CH2SiH2] → CH3SiH2CH2SiH2Cl", "ωB97M-V": 109.7, "PW6B95-D3(BJ)": 104.5, "PBE0-D3(BJ)": 95.0, "r²SCAN-D4": 92.7}, {"member": "HF + cyclo[CH2SiH2CH2SiH2] → CH3SiH2CH2SiH2F", "ωB97M-V": 94.4, "PW6B95-D3(BJ)": 94.4, "PBE0-D3(BJ)": 89.2, "r²SCAN-D4": 79.4}, {"member": "HN(CH3)2 + cyclo[CH2SiH2CH2SiH2] → CH3N(CH3)SiH2CH2SiH2CH3", "ωB97M-V": 94.9, "PW6B95-D3(BJ)": 99.4, "PBE0-D3(BJ)": 89.8, "r²SCAN-D4": 90.8}, {"member": "Hf(CH3)2Cp2 + cyclo[CH2SiH2CH2SiH2] → Hf(CH2SiH2CH2SiH2(cyclo[CHCHCHCHCH]))(CH3)2Cp (Cp is cyclopentadienyl, C5H5)", "note": "The highest saddle is also held by another of the model's groups (Hf–H 2.14 Å, order 0.21). Unless that is a neighbouring group of the site itself, a surface may not offer it, so the saddle may lie too low. Its own record has other doubts.", "ωB97M-V": 206.7, "PW6B95-D3(BJ)": 189.4, "PBE0-D3(BJ)": 191.4, "r²SCAN-D4": 198.4}, {"member": "Hf(CH3)2Cp2 + cyclo[CH2SiH2CH2SiH2] → Hf(CH2SiH2CH2SiH2CH3)(CH3)Cp2 (Cp is cyclopentadienyl, C5H5)", "ωB97M-V": 150.5, "PW6B95-D3(BJ)": 126.4, "PBE0-D3(BJ)": 143.5, "r²SCAN-D4": 154.7}, {"member": "Hf(CH3O)(MeCp)2(CH3) + cyclo[CH2SiH2CH2SiH2] → Hf(CH2SiH2CH2SiH2(cyclo[CHCHCHCHC(CH3)]))(CH3O)(MeCp)(CH3) (MeCp is methylcyclopentadienyl, C6H7)", "note": "The highest saddle is also held by another of the model's groups (Hf–H 2.17 Å, order 0.20). Unless that is a neighbouring group of the site itself, a surface may not offer it, so the saddle may lie too low.", "ωB97M-V": 202.2, "PW6B95-D3(BJ)": 185.0, "PBE0-D3(BJ)": 185.5, "r²SCAN-D4": 192.5}, {"member": "Hf(CH3O)(MeCp)2(CH3) + cyclo[CH2SiH2CH2SiH2] → Hf(CH2SiH2CH2SiH2CH3)(CH3O)(MeCp)2 (MeCp is methylcyclopentadienyl, C6H7)", "ωB97M-V": 170.1, "PW6B95-D3(BJ)": 149.5, "PBE0-D3(BJ)": 166.0, "r²SCAN-D4": 172.9}, {"member": "Hf(CH3O)(MeCp)2(CH3) + cyclo[CH2SiH2CH2SiH2] → Hf(CH2SiH2CH2SiH2OCH3)(MeCp)2(CH3) (MeCp is methylcyclopentadienyl, C6H7)", "note": "Its own record has doubts.", "ωB97M-V": 68.8, "PW6B95-D3(BJ)": 55.7, "PBE0-D3(BJ)": 69.9, "r²SCAN-D4": 80.2}, {"member": "Hf(CH3O)3Cp + cyclo[CH2SiH2CH2SiH2] → Hf(CH2SiH2CH2SiH2(cyclo[CHCHCHCHCH]))(CH3O)3 (Cp is cyclopentadienyl, C5H5)", "note": "The highest saddle is also held by another of the model's groups (Hf–H 2.23 Å, order 0.17). Unless that is a neighbouring group of the site itself, a surface may not offer it, so the saddle may lie too low.", "ωB97M-V": 178.0, "PW6B95-D3(BJ)": 164.3, "PBE0-D3(BJ)": 163.4, "r²SCAN-D4": 165.5}, {"member": "Hf(CH3O)3Cp + cyclo[CH2SiH2CH2SiH2] → Hf(CH2SiH2CH2SiH2OCH3)(CH3O)2Cp (Cp is cyclopentadienyl, C5H5)", "note": "Its own record has doubts.", "ωB97M-V": 37.8, "PW6B95-D3(BJ)": 36.3, "PBE0-D3(BJ)": 41.6, "r²SCAN-D4": 43.5}, {"member": "Hf(MeCp)2(CH3)2 + cyclo[CH2SiH2CH2SiH2] → Hf(CH2SiH2CH2SiH2(cyclo[CHCHCHCHC(CH3)]))(MeCp)(CH3)2 (MeCp is methylcyclopentadienyl, C6H7)", "note": "The highest saddle is also held by another of the model's groups (Hf–H 2.15 Å, order 0.21). Unless that is a neighbouring group of the site itself, a surface may not offer it, so the saddle may lie too low. Its own record has other doubts.", "ωB97M-V": 211.9, "PW6B95-D3(BJ)": 194.2, "PBE0-D3(BJ)": 196.4, "r²SCAN-D4": 204.4}, {"member": "Hf(MeCp)2(CH3)2 + cyclo[CH2SiH2CH2SiH2] → Hf(CH2SiH2CH2SiH2CH3)(MeCp)2(CH3) (MeCp is methylcyclopentadienyl, C6H7)", "ωB97M-V": 151.1, "PW6B95-D3(BJ)": 126.5, "PBE0-D3(BJ)": 143.5, "r²SCAN-D4": 156.2}, {"member": "Hf(N(CH3)2)3Cp + cyclo[CH2SiH2CH2SiH2] → Hf(CH2SiH2CH2SiH2(cyclo[CHCHCHCHCH]))(N(CH3)2)3 (Cp is cyclopentadienyl, C5H5)", "note": "The highest saddle is also held by another of the model's groups (Hf–H 2.25 Å, order 0.19). Unless that is a neighbouring group of the site itself, a surface may not offer it, so the saddle may lie too low.", "ωB97M-V": 194.1, "PW6B95-D3(BJ)": 178.0, "PBE0-D3(BJ)": 180.6, "r²SCAN-D4": 184.6}, {"member": "Hf(N(CH3)2)3Cp + cyclo[CH2SiH2CH2SiH2] → Hf(CH2SiH2CH2SiH2N(CH3)2)(N(CH3)2)2Cp (Cp is cyclopentadienyl, C5H5)", "note": "The highest saddle is also held by another of the model's groups (Hf–H 2.33 Å, order 0.21). Unless that is a neighbouring group of the site itself, a surface may not offer it, so the saddle may lie too low.", "ωB97M-V": 41.7, "PW6B95-D3(BJ)": 28.1, "PBE0-D3(BJ)": 46.3, "r²SCAN-D4": 53.4}, {"member": "Hf(N(CH3)2)4 + cyclo[CH2SiH2CH2SiH2] → Hf(CH2SiH2CH2SiH2N(CH3)2)(N(CH3)2)3", "note": "The highest saddle is also held by another of the model's groups (Hf–H 2.32 Å, order 0.20). Unless that is a neighbouring group of the site itself, a surface may not offer it, so the saddle may lie too low.", "ωB97M-V": 18.4, "PW6B95-D3(BJ)": 11.2, "PBE0-D3(BJ)": 22.8, "r²SCAN-D4": 28.5}, {"member": "HfCl4 + cyclo[CH2SiH2CH2SiH2] → Hf(CH2SiH2CH2SiH2Cl)Cl3", "note": "The highest saddle is also held by another of the model's groups (Hf–H 2.20 Å, order 0.20). Unless that is a neighbouring group of the site itself, a surface may not offer it, so the saddle may lie too low. Its own record has other doubts.", "ωB97M-V": 93.6, "PW6B95-D3(BJ)": 82.4, "PBE0-D3(BJ)": 85.8, "r²SCAN-D4": 95.4}, {"member": "HfCp2Cl2 + cyclo[CH2SiH2CH2SiH2] → Hf(CH2SiH2CH2SiH2(cyclo[CHCHCHCHCH]))CpCl2 (Cp is cyclopentadienyl, C5H5)", "note": "The highest saddle is also held by another of the model's groups (Hf–H 2.11 Å, order 0.23). Unless that is a neighbouring group of the site itself, a surface may not offer it, so the saddle may lie too low.", "ωB97M-V": 205.2, "PW6B95-D3(BJ)": 187.0, "PBE0-D3(BJ)": 189.0, "r²SCAN-D4": 195.9}, {"member": "HfCp2Cl2 + cyclo[CH2SiH2CH2SiH2] → Hf(CH2SiH2CH2SiH2Cl)Cp2Cl (Cp is cyclopentadienyl, C5H5)", "note": "The highest saddle is also held by another of the model's groups (Hf–H 1.88 Å, order 0.41). Unless that is a neighbouring group of the site itself, a surface may not offer it, so the saddle may lie too low.", "ωB97M-V": 132.5, "PW6B95-D3(BJ)": 118.4, "PBE0-D3(BJ)": 120.4, "r²SCAN-D4": 131.1}, {"member": "HfCpCl3 + cyclo[CH2SiH2CH2SiH2] → Hf(CH2SiH2CH2SiH2(cyclo[CHCHCHCHCH]))Cl3 (Cp is cyclopentadienyl, C5H5)", "note": "The highest saddle is also held by another of the model's groups (Hf–H 2.15 Å, order 0.23). Unless that is a neighbouring group of the site itself, a surface may not offer it, so the saddle may lie too low.", "ωB97M-V": 201.9, "PW6B95-D3(BJ)": 184.2, "PBE0-D3(BJ)": 183.1, "r²SCAN-D4": 187.3}, {"member": "HfCpCl3 + cyclo[CH2SiH2CH2SiH2] → Hf(CH2SiH2CH2SiH2Cl)CpCl2 (Cp is cyclopentadienyl, C5H5)", "note": "The highest saddle is also held by another of the model's groups (Hf–H 2.21 Å, order 0.20). Unless that is a neighbouring group of the site itself, a surface may not offer it, so the saddle may lie too low.", "ωB97M-V": 117.4, "PW6B95-D3(BJ)": 101.7, "PBE0-D3(BJ)": 111.6, "r²SCAN-D4": 122.2}, {"member": "HfI4 + cyclo[CH2SiH2CH2SiH2] → Hf(CH2SiH2CH2SiH2I)I3", "note": "The highest saddle is also held by another of the model's groups (Hf–H 2.14 Å, order 0.23). Unless that is a neighbouring group of the site itself, a surface may not offer it, so the saddle may lie too low. Its own record has other doubts.", "ωB97M-V": 88.9, "PW6B95-D3(BJ)": 70.4, "PBE0-D3(BJ)": 75.2, "r²SCAN-D4": 96.6}, {"member": "Mo(N(CH3)2)4 + cyclo[CH2SiH2CH2SiH2] → Mo(CH2SiH2CH2SiH2N(CH3)2)(N(CH3)2)3", "note": "The highest saddle is also held by another of the model's groups (Mo–H 2.05 Å, order 0.26). Unless that is a neighbouring group of the site itself, a surface may not offer it, so the saddle may lie too low.", "ωB97M-V": 47.5, "PW6B95-D3(BJ)": 36.8, "PBE0-D3(BJ)": 54.6, "r²SCAN-D4": 50.6}, {"member": "MoCl5 + cyclo[CH2SiH2CH2SiH2] → Mo(CH2SiH2CH2SiH2Cl)Cl4", "ωB97M-V": 73.7, "PW6B95-D3(BJ)": 65.3, "PBE0-D3(BJ)": 69.1, "r²SCAN-D4": 79.5}, {"member": "MoF6 + cyclo[CH2SiH2CH2SiH2] → Mo(CH2SiH2CH2SiH2F)F5", "ωB97M-V": 121.8, "PW6B95-D3(BJ)": 110.3, "PBE0-D3(BJ)": 125.8, "r²SCAN-D4": 123.8}, {"member": "MoH2Cp2 + cyclo[CH2SiH2CH2SiH2] → MoH(CH2SiH2CH2SiH3)Cp2 (Cp is cyclopentadienyl, C5H5)", "ωB97M-V": 245.9, "PW6B95-D3(BJ)": 227.2, "PBE0-D3(BJ)": 236.8, "r²SCAN-D4": 230.9}, {"member": "MoO2Br2 + cyclo[CH2SiH2CH2SiH2] → MoO2(CH2SiH2CH2SiH2Br)Br", "ωB97M-V": 116.8, "PW6B95-D3(BJ)": 108.7, "PBE0-D3(BJ)": 115.3, "r²SCAN-D4": 128.4}, {"member": "MoOCl4 + cyclo[CH2SiH2CH2SiH2] → MoO(CH2SiH2CH2SiH2Cl)Cl3", "ωB97M-V": 105.8, "PW6B95-D3(BJ)": 97.1, "PBE0-D3(BJ)": 101.1, "r²SCAN-D4": 109.9}, {"member": "MoOF4 + cyclo[CH2SiH2CH2SiH2] → MoO(CH2SiH2CH2SiH2F)F3", "ωB97M-V": 83.5, "PW6B95-D3(BJ)": 81.3, "PBE0-D3(BJ)": 87.5, "r²SCAN-D4": 87.4}, {"member": "NH3 + cyclo[CH2SiH2CH2SiH2] → CH3SiH2CH2SiH2NH2", "ωB97M-V": 129.5, "PW6B95-D3(BJ)": 129.7, "PBE0-D3(BJ)": 121.7, "r²SCAN-D4": 122.7}, {"member": "Ru(C2H5)Cp(CO)2 + cyclo[CH2SiH2CH2SiH2] → Ru(CH2SiH2CH2SiH2CH2CH3)Cp(CO)2 (Cp is cyclopentadienyl, C5H5)", "note": "Its own record has doubts.", "ωB97M-V": 223.4, "PW6B95-D3(BJ)": 215.5, "PBE0-D3(BJ)": 213.1, "r²SCAN-D4": 208.1}, {"member": "Si(CH3)2(N(CH3)2)2 + cyclo[CH2SiH2CH2SiH2] → Si(CH3)2(N(CH3)2)(CH2SiH2CH2SiH2N(CH3)2)", "ωB97M-V": 142.3, "PW6B95-D3(BJ)": 139.3, "PBE0-D3(BJ)": 145.7, "r²SCAN-D4": 149.8}, {"member": "Si(CH3)3(N(CH3)2) + cyclo[CH2SiH2CH2SiH2] → Si(CH3)3(CH2SiH2CH2SiH2N(CH3)2)", "ωB97M-V": 129.7, "PW6B95-D3(BJ)": 128.2, "PBE0-D3(BJ)": 131.6, "r²SCAN-D4": 136.6}, {"member": "Si(CH3)3(NHSi(CH3)3) + cyclo[CH2SiH2CH2SiH2] → Si(CH3)3(CH2SiH2CH2SiH2NHSi(CH3)3)", "ωB97M-V": 155.8, "PW6B95-D3(BJ)": 149.6, "PBE0-D3(BJ)": 151.6, "r²SCAN-D4": 161.0}, {"member": "Si(CH3)3(OCH3) + cyclo[CH2SiH2CH2SiH2] → Si(CH3)3(CH2SiH2CH2SiH2OCH3)", "ωB97M-V": 155.3, "PW6B95-D3(BJ)": 153.4, "PBE0-D3(BJ)": 156.7, "r²SCAN-D4": 160.0}, {"member": "Si(OCH3)3(CH2CH2CH3) + cyclo[CH2SiH2CH2SiH2] → Si(OCH3)2(CH2CH2CH3)(CH2SiH2CH2SiH2OCH3)", "ωB97M-V": 140.8, "PW6B95-D3(BJ)": 135.6, "PBE0-D3(BJ)": 142.4, "r²SCAN-D4": 143.1}, {"member": "SiCl(CH3)3 + cyclo[CH2SiH2CH2SiH2] → Si(CH3)3(CH2SiH2CH2SiH2Cl)", "ωB97M-V": 191.7, "PW6B95-D3(BJ)": 182.5, "PBE0-D3(BJ)": 188.4, "r²SCAN-D4": 196.2}, {"member": "SiCl3(CH2CH2CH3) + cyclo[CH2SiH2CH2SiH2] → SiCl2(CH2CH2CH3)(CH2SiH2CH2SiH2Cl)", "ωB97M-V": 170.2, "PW6B95-D3(BJ)": 158.5, "PBE0-D3(BJ)": 164.7, "r²SCAN-D4": 176.9}, {"member": "Ti(N(CH3)2)4 + cyclo[CH2SiH2CH2SiH2] → Ti(CH2SiH2CH2SiH2N(CH3)2)(N(CH3)2)3", "note": "The highest saddle is also held by another of the model's groups (Ti–H 2.29 Å, order 0.15). Unless that is a neighbouring group of the site itself, a surface may not offer it, so the saddle may lie too low.", "ωB97M-V": 61.7, "PW6B95-D3(BJ)": 45.5, "PBE0-D3(BJ)": 60.5, "r²SCAN-D4": 65.5}, {"member": "TiCl4 + cyclo[CH2SiH2CH2SiH2] → Ti(CH2SiH2CH2SiH2Cl)Cl3", "ωB97M-V": 122.1, "PW6B95-D3(BJ)": 110.9, "PBE0-D3(BJ)": 114.8, "r²SCAN-D4": 125.6}, {"member": "WCl5 + cyclo[CH2SiH2CH2SiH2] → W(CH2SiH2CH2SiH2Cl)Cl4", "note": "Its own record has doubts.", "ωB97M-V": 66.2, "PW6B95-D3(BJ)": 60.5, "PBE0-D3(BJ)": 63.8, "r²SCAN-D4": 74.6}, {"member": "WF6 + cyclo[CH2SiH2CH2SiH2] → W(CH2SiH2CH2SiH2F)F5", "ωB97M-V": 143.5, "PW6B95-D3(BJ)": 133.9, "PBE0-D3(BJ)": 147.1, "r²SCAN-D4": 144.3}, {"member": "Zr(N(CH3)2)4 + cyclo[CH2SiH2CH2SiH2] → Zr(CH2SiH2CH2SiH2N(CH3)2)(N(CH3)2)3", "note": "The highest saddle is also held by another of the model's groups (Zr–H 2.32 Å, order 0.18). Unless that is a neighbouring group of the site itself, a surface may not offer it, so the saddle may lie too low.", "ωB97M-V": 19.5, "PW6B95-D3(BJ)": 12.0, "PBE0-D3(BJ)": 22.8, "r²SCAN-D4": 31.3}], "agreement": {"margin": 4.0, "all methods": {"on_each_member's_sign": {"agree": 50, "disagree": 0}, "on_each_pair's_order": {"agree": 1094, "disagree": 47, "too_close_to_tell": 84}}, "PW6B95-D3(BJ) against ωB97M-V": {"on_each_member's_sign": {"agree": 50, "disagree": 0}, "on_each_pair's_order": {"agree": 1147, "disagree": 12, "too_close_to_tell": 66}, "mean_difference": -9.5, "mean_absolute_difference_as_percent_of_the_mean_size": 8.0, "mean_absolute_difference_in_changes_between_members_as_percent_of_their_mean_size": 12.5}, "PBE0-D3(BJ) against ωB97M-V": {"on_each_member's_sign": {"agree": 50, "disagree": 0}, "on_each_pair's_order": {"agree": 1151, "disagree": 9, "too_close_to_tell": 65}, "mean_difference": -5.77, "mean_absolute_difference_as_percent_of_the_mean_size": 6.0, "mean_absolute_difference_in_changes_between_members_as_percent_of_their_mean_size": 12.5}, "r²SCAN-D4 against ωB97M-V": {"on_each_member's_sign": {"agree": 50, "disagree": 0}, "on_each_pair's_order": {"agree": 1129, "disagree": 19, "too_close_to_tell": 77}, "mean_difference": -1.41, "mean_absolute_difference_as_percent_of_the_mean_size": 6.3, "mean_absolute_difference_in_changes_between_members_as_percent_of_their_mean_size": 15.9}}}]}